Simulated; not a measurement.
{"reaction": "CrO2Cl2 + NH3 → CrO(NH2)(OH)Cl2", "what": "Addition in the gas: the H–NH2 bond of NH3 adds across Cr=O, with NH2 going to Cr.", "about": "One reaction of two uncharged molecules in the gas. The first is a precursor for atomic layer or chemical vapour deposition, a fragment of one or the product of its earlier exchanges, and the other a co-reactant, etchant, by-product or radical that it may meet. Such reactions run where doses overlap, and are only analogues of those on a surface. The reaction was listed by rule, so the same pair may react faster in another way, and its molecules may never have been made. Each is taken as a monomer, though some, such as BH3 and many of Al's, dimerise. Formulas show which atoms are joined, and no multiple bonds.", "method": {"program": "PySCF 2.15.1, in Gaussian basis sets with density fitting. Elements beyond Kr have scalar-relativistic core potentials, and lighter ones no relativity.", "search": "The learned potential OrbMol-v2 searched each molecule's shapes, conformers and spins. It sought the path from random guesses with the bonds half made, and by drawing the free molecules together, and followed each saddle down on both sides. Isomers of one complex are taken to interconvert freely.", "structures": "The lowest few forms of each molecule and the lowest path's saddles were relaxed in ωB97X-D3(BJ), in def2-TZVP with def2-SVP on C and H. So were that path's intermediates, and the reactants' complex and the deepest one where the potential binds them by over 34 kJ/mol, in one whole spin. That functional also gave the harmonic vibrations (by finite differences), the dipoles, the Mayer bond orders and the Hirshfeld charges, whose free atoms are spherical, spin-restricted Hartree–Fock ones.", "energies": "Single points on those structures in def2-TZVPD, with no counterpoise correction. ωB97M-V is the main method, and each molecule has the spin that is lowest in it. Open shells are unrestricted, and so is a singlet saddle, pair's complex or molecule with a partly filled d shell, where ωB97X-D3(BJ) finds that lower. Those states were tested for stability only in that functional, from which the others start. The d⁰ molecules of Cr, Ru and Os were tested too, unless a doubt says otherwise, but are taken as open shells only where all four functionals prefer that by 8 kJ/mol or more, since exact exchange favours it. Other singlet molecules are restricted and untested. r²SCAN has no exact exchange, and usually puts barriers too low. Spin–orbit coupling is left out, but for the levels of free O, OH and halogen atoms, which are from separate first-order PBE0 runs in our DFT code.", "CCSD(T)": "On restricted Hartree–Fock orbitals with a frozen core, in def2-TZVPP, plus MP2's change on going to def2-QZVPP. It isn't extrapolated to a complete basis. Transition metals' outer s and p shells, and the d shells of Ga to Br and In to I, are correlated in these valence bases with no counterpoise correction, which overbinds their saddles and complexes (by up to 26 kJ/mol, or 39%, in a few tests in MP2).", "thermal_terms": "Ideal gases at 1 bar, of rigid rotors with unscaled harmonic vibrations, each in one conformer. The entropy of modes under about 100 cm⁻¹ is damped by Grimme's formula. All the methods share these terms.", "rates": "Transition-state theory from the free reactants over each saddle, with Eckart's tunnelling. That is in series with their meeting, as hard spheres 5 Å across, and with the products' parting, by detailed balance with such a meeting (or for a single product, with its falling apart at kT/h). They're forward rates, in the limit of high pressure, with any complex in a steady state. An error of 10 kJ/mol changes one eightfold at 300 °C. The shared entropies' error can be tenfold too, and isn't in the spread."}, "known_errors": ["Against measurements on small molecules, ωB97M-V missed three of our five marks. Its reaction enthalpies are off by 7 kJ/mol on average (8%) in 27 cases with no transition metal, which passed, and by 20 (24%) in 14 with one, which missed. Its 16 rates of abstraction are off threefold on average, which passed. Its 12 other rates are off twentyfold, and their changes between like cases by 106%, which missed. The worst are its only two of transition metals: Ti(NMe2)4 with NH3 is ten million times too slow, for no known reason, and Fe(CO)4 with H2, which changes spin, 20,000 times too fast. Its 20 activation energies are off by 7 kJ/mol (42%), which missed. In that order CCSD(T), which lacks that Ti case, is off by 6%, 16%, elevenfold, eightfold and 21%. Four more cases have no calculated rate. Nearly all the rates are of silanes and germanes, and none is of Mo, W, Ru, Rh or Ir, nor of an exchange between centres, a silylation, an addition to an oxo or a transfer of O.", "In 47 random cases with a rate, most of them small, a separate search from other random starts gave one over ten times higher in 1 (2%), by 300,000 times, and over ten times lower in 2.", "DFT refines only the potential's lowest saddle for a stage, unless that fails. "], "molecules": {"CrO2Cl2": {"spin": "singlet", "charges_e": ["Cr +0.70"], "dipole_D": 0.34, "symmetry_number": 2}, "NH3": {"spin": "singlet", "reacting_bonds": ["H–N 1.01 Å, order 1.00"], "dipole_D": 1.7, "symmetry_number": 3}, "CrO(NH2)(OH)Cl2": {"search": "This form is from a further search, which left its closed shell free to open. It's 61 kJ/mol under the first search's in ωB97M-V, from which the path was sought.", "spin": "singlet", "other_spins_over_it_kJ_mol": {"triplet": {"ωB97M-V": 0.2, "PW6B95-D3(BJ)": -1.5, "PBE0-D3(BJ)": -1.2, "r²SCAN-D4": -0.1}}, "reacting_bonds": ["Cr–N 1.98 Å, order 0.61", "H–O 0.97 Å, order 0.93"], "charges_e": ["Cr +0.65"], "dipole_D": 4.38, "symmetry_number": 1}}, "the_parted_bond_in_the_product": "H–N 3.97 Å, order 0.00", "reaction_enthalpy_at_298_K_kJ_mol": {"ωB97M-V": 22.4, "PW6B95-D3(BJ)": 25.4, "PBE0-D3(BJ)": 21.7, "r²SCAN-D4": 56.3, "range": "34.6 kJ/mol, 110% of their mean size", "signs": "agree"}, "of_which_zero_point_kJ_mol": 0.8, "reaction_entropy_at_298_K_J_mol_K": -129.0, "ωB97M-V_reaction_free_energy_at_1_bar_kJ_mol": {"100 °C": 70.7, "200 °C": 83.4, "300 °C": 95.8, "400 °C": 107.8}, "paths": [{"whole_spin": "singlet", "tries": 192, "path": "The lowest found. A lower one may exist.", "stages": [{"saddle_between": "the reactants' complex and the product, by descents in DFT", "imaginary_mode_cm-1": "1057i", "enthalpy_over_the_free_reactants_at_298_K_kJ_mol": {"ωB97M-V": 143.6, "PW6B95-D3(BJ)": 137.0, "PBE0-D3(BJ)": 128.5, "r²SCAN-D4": 118.1, "CCSD(T)": 144.3, "range": "26.2 kJ/mol, 20% of their mean size", "signs": "agree"}, "of_which_zero_point_kJ_mol": -1.6, "entropy_at_298_K_J_mol_K": -148.5, "parting": ["H–N 1.45 Å, order 0.26"], "forming": ["Cr–N 2.05 Å, order 0.94", "H–O 1.09 Å, order 0.65"], "charge_on_the_first_reactants_atoms_e": -0.11, "structure_Å": "Cr 0.00 0.00 0.00; Cl -0.59 0.74 1.92; Cl 1.74 1.36 -0.05; O -1.52 -0.31 -0.65; O 0.69 -1.34 0.16; N 0.02 0.55 -1.98; H -1.33 0.23 -1.57; H 0.46 -0.21 -2.49; H 0.56 1.39 -2.14"}]}], "rates": {"°C": [100, 200, 300, 400], "log10_rate_constant_cm3_per_molecule_and_s": {"ωB97M-V": [-33.9, -29.7, -26.8, -24.8], "PW6B95-D3(BJ)": [-33.0, -28.9, -26.2, -24.2], "PBE0-D3(BJ)": [-31.8, -28.0, -25.4, -23.6], "r²SCAN-D4": [-30.4, -26.8, -24.5, -22.8], "range": [3.5, 2.9, 2.3, 2.0]}, "ωB97M-V_log10_chance_per_collision": [-24.7, -20.5, -17.6, -15.6], "ωB97M-V_limited_at_300_°C_by": "a saddle", "ωB97M-V_tunnelling_factor_at_the_highest_saddle": [2.2, 1.6, 1.4, 1.3]}, "doubts": ["A single product has to lose its energy in collisions, so at a reactor's low pressure the rate can be far lower, or the product may fall apart in another way.", "Some of these results are doubtful; see the notes after them."], "notes_on_the_results": {"doubts": ["CrO(NH2)(OH)Cl2 mixes spins (⟨S²⟩ is 1.03 in ωB97M-V, for 0), so one determinant describes it poorly, and nothing was projected out.", "CrO(NH2)(OH)Cl2 is taken as an open shell, in which its ligands have given the metal an electron. Exact exchange favours that. ", "CCSD(T) is unsure for the singlet saddle, whose T1 diagnostic is 0.047."]}, "run_times": ["search over shapes, conformers and spins, with the learned potential OrbMol-v2, 3 runs (4 to 9 atoms): 12 to 44 s each on 4 vCPUs (AMD EPYC).", "ωB97X-D3(BJ) relaxations and vibrations, and single points in four functionals, in PySCF, 5 runs (5 to 9 atoms): 191 to 2,699 s each on 8 vCPUs (AMD EPYC, Intel Xeon).", "ωB97X-D3(BJ) relaxations and vibrations, and single points in four functionals, in PySCF (4 atoms): 16 s on 4 vCPUs (AMD EPYC).", "search for a reaction's path, with the learned potential OrbMol-v2, 2 runs (9 atoms): 144 to 324 s each on 16 vCPUs (AMD EPYC).", "ωB97X-D3(BJ) saddle search and vibrations, and single points in four functionals, in PySCF (9 atoms): 1,442 s on 8 vCPUs (Intel Xeon).", "CCSD(T) in a triple-zeta basis, and MP2 in that and a quadruple-zeta one, in PySCF (9 atoms): 1,402 s on 16 vCPUs (AMD EPYC).", "CCSD(T) in a triple-zeta basis, and MP2 in that and a quadruple-zeta one, in PySCF (5 atoms): 278 s on 8 vCPUs (AMD EPYC).", "CCSD(T) in a triple-zeta basis, and MP2 in that and a quadruple-zeta one, in PySCF (4 atoms): 8 s on 4 vCPUs (AMD EPYC)."]}